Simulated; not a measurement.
{"material": "R-3m NaRhO₂(10-11) on Cc Ga₂S₃(010)", "family": "junctions of semiconductors and insulators", "design": {"substrate": "Ga2S3", "film": "NaRhO2", "fit": 1}, "method": "One abrupt interface between two stoichiometric slabs in vacuum, at 0 K, with the film strained to the substrate. Indices are on the axes of each space group's standard setting. Each crystal was relaxed beforehand in r²SCAN+rVV10 in VASP. The learned potential PET-MAD ranked its faces and endings, and with D3 chose the arrangement, and but for magnetic metals and some other magnets set the film's thinning and inner displacements and each slab's far face, which DFT holds as they are. r²SCAN+rVV10 in our DFT code (PAW, 480 eV, dipole correction) relaxed up to 6 Å on each side of the interface, and the same atoms of each slab alone, for up to three pairs of endings. The values are those of the pair with the highest work of separation less the cost of its two cuts, which is the potential's less what the bare slabs gain in DFT. That pair's bare substrate is then looked up in a table, made once beforehand, of the slabs that this library's calculations relaxed for the same cut of that face. The lowest in the same cell and on the same k-mesh is taken, unless one on another mesh, or in a smaller cell that tiles this one, is clearly lower. Any with more paired anions is passed over. The table's slab is run as it stands, in this cell and on this k-mesh, and here it's 0.24 J/m² lower than the search's own. So the work of separation, the substrate's bare levels and the dipole are that slab's. The bare film is the search's own, and may not be its lowest. The field that carries the joined cell's band edges to the interface is still fitted with the search's own slab. Band edges are those of the unstrained bulk crystals in HSE06, plus any spin–orbit shift, lined up by the atoms' potentials in each slab's middle, and followed to the interface along any field there. The spin–orbit shifts of Ga₂S₃ and NaRhO₂ are from r²SCAN in VASP.", "check_against_measurements": {"summary": "The valence offsets were compared with published measurements on 103 pairs, whatever face was measured, and the conduction offsets on 40, many of them derived from measured gaps. They were 0.91 and 0.93 eV off (root mean square). Half of the valence offsets were within 0.38 eV, but 19 missed by over 1 eV, and the worst by 3.9 eV. Sorted afterwards, those with a face that is said to be made neutral by a partly filled plane, or with a warning of a field, did no better than predicting no change, and those with a gap of over 6 eV were about 1.2 eV off. The work and the dipole are unchecked. About a fifth of the library was added after this comparison: most of its magnets, ordered alloys and semimetals, every crystal of over 24 atoms, and those with Pr, Nd or a noble gas.", "properties": {"valence offset": {"bar": "missed, with a mean error in a change of 0.92 eV, against a bar of 0.35 and 1.76 for predicting no change", "least_change_taken_as_resolved": "0.95 eV"}, "conduction offset": {"bar": "missed, with a mean error in a change of 0.70 eV, against a bar of 0.35 and 1.42 for predicting no change", "least_change_taken_as_resolved": "0.95 eV"}}}, "known_limit": "Our DFT code often warns that a k-mesh, which is shifted off Γ, lacks the crystal's symmetry. For 107 bulk crystals with that warning, the HSE06 gaps were within 0.1 eV of VASP's. Its effect on the slabs is untested.", "warnings": ["Nothing tests how far the two crystals would react in time, or whether this interface could be grown. Other faces, endings or oxygen contents can give very different values."], "caution": "Some of these results are doubtful; see the notes after them.", "substrate": {"formula": "Ga2S3", "space_group": "Cc", "lattice_lengths_A": [11.11, 6.403, 7.027], "face": "(010)", "cells_in_the_ending": 1, "outer_planes_before_relaxing": "GaS, GaS₂ at 2.1 Å (the cut goes through a plane of Ga₂S₃, and leaves it partly filled, with GaS)", "on_the_relaxed_bare_face": "each element's outermost atom lies at a depth of 0.0 Å for S and 0.9 Å for Ga", "hse06_gap_eV": 2.98, "r2scan_rvv10_gap_without_spin_orbit_coupling_eV": 2.33, "spin_orbit_coupling_included": true, "bare_ionisation_energy_eV": 7.06, "bare_electron_affinity_eV": 4.08}, "film": {"formula": "NaRhO2", "space_group": "R-3m", "lattice_lengths_A": [3.111, 3.111, 15.156], "face": "(10-11)", "cells_in_the_ending": 2, "outer_planes_before_relaxing": "Na, O₂ at 0.6 Å, Rh₂ at 1.3 Å, O₂ at 2.0 Å", "on_the_relaxed_bare_face": "each element's outermost atom lies at a depth of 0.0 Å for Na, 0.6 Å for O and 1.3 Å for Rh", "note": "The lattice lengths are the unstrained crystal's, and the bare levels the strained film's.", "hse06_gap_eV": 3.24, "r2scan_rvv10_gap_without_spin_orbit_coupling_eV": 1.73, "spin_orbit_coupling_included": true, "bare_ionisation_energy_eV": 4.67, "bare_electron_affinity_eV": 1.42}, "fit": "4 cells of NaRhO₂(10-11) on 1 of Ga₂S₃(010), with [2-31-1] along [001], in 66.9 Å² and 172 atoms; the film is strained by +3.7% and +1.0% in the plane and −1.1% along its normal", "values": {"valence_offset_eV": 0.16, "conduction_offset_eV": 0.43, "work_of_separation_J_per_m2": 0.91, "shortest_distance_across_A": 1.91, "interface_dipole_eV": -2.23, "alignment": "staggered (type II), with the lower conduction edge in Ga₂S₃ and the higher valence edge in NaRhO₂"}, "standard_errors": {}, "definitions": {"valence_offset_eV": "The film's valence edge less the substrate's.", "conduction_offset_eV": "The film's conduction edge less the substrate's.", "work_of_separation_J_per_m2": "The energy to part the interface into two relaxed slabs, with the film still strained.", "shortest_distance_across_A": "The shortest distance between an atom of the substrate and one of the film.", "interface_dipole_eV": "How far joining raises the film's levels against the substrate's, from where a common vacuum level puts them."}, "search": ["the learned potential PET-MAD, with D3's dispersion, relaxed 32 placings, and has a work of separation of 1.28 J/m² for this one, against its own bare slabs", "Ga₂S₃ ends, before relaxing and in one cell of its face, in GaS, GaS₂ at 2.1 Å (the cut goes through a plane of Ga₂S₃, and leaves it partly filled, with GaS)", "NaRhO₂(10-11) is made neutral by a partly filled outer plane, and ends, before relaxing and in 2 cells of its face, in Na, O₂ at 0.6 Å, Rh₂ at 1.3 Å, O₂ at 2.0 Å"], "other_endings": [], "bonding": "shortest distance across 1.91 Å (O–Ga, the film's atom first); contacts within 1.17 times their covalent radii and 0.7 Å of both atoms' shortest: O–Ga 1.5 per nm² at 1.91 Å, Rh–S 1.5 per nm² at 2.30 Å, Rh–Ga 1.5 per nm² at 2.36 Å, Na–S 7.5 per nm² at 2.82–2.94 Å", "structure": {"cell_A": [[7.027, 0.0, 0.0], [1.291, 9.514, 0.0], [0.0, 0.0, 53.76]], "symbols": "S Ga S S Ga Ga S S S Ga Ga S S S Ga Ga S S S Ga Ga S S S Ga Ga S S S Ga Ga S S S Ga Ga S S S Ga Ga S S S Ga Ga S S S Ga Ga S S S Ga Ga S S Ga S Na O O Rh Rh O O Na Na O O Rh Rh O O Na Na O O Rh Rh O O Na Na O O Rh Rh O O Na Na O O Rh Rh O O Na Na O O Rh Rh O O Na Na O O Rh Rh O O Na Na O O Rh Rh O O Na Na O O Rh Rh O O Na Na O O Rh Rh O O Na Na O O Rh Rh O O Na Na O O Rh Rh O O Na Na O O Rh Rh O O Na Na O O Rh Rh O O Na", "substrate_atoms": 60, "positions_from_the_learned_potential_A": [[0.89, 5.44, 6.95], [1.94, 6.64, 8.41], [5.5, 3.37, 8.9], [4.03, 6.88, 8.88], [7.47, 4.49, 8.98], [3.94, 4.86, 9.89], [3.99, 0.27, 10.04], [7.16, 6.65, 9.92], [2.15, 3.52, 10.04], [5.48, 1.75, 10.51], [6.75, 6.31, 12.13], [2.8, 8.15, 12.11], [7.0, 1.92, 12.03], [4.79, 5.05, 12.09], [4.73, 9.46, 12.18], [8.27, 9.51, 13.15], [1.26, 4.98, 13.22], [3.24, 1.9, 13.23], [6.37, 8.22, 13.33], [3.21, 6.23, 13.32], [2.54, 1.51, 15.27], [5.76, 3.45, 15.3], [3.91, 6.71, 15.34], [0.6, 0.25, 15.36], [0.65, 4.76, 15.46], [4.16, 4.76, 16.33], [4.12, 0.25, 16.43], [7.42, 6.71, 16.44], [2.25, 3.45, 16.49], [6.05, 1.51, 16.52], [6.7, 6.26, 18.47], [2.89, 8.21, 18.5], [6.78, 1.95, 18.55], [4.76, 5.01, 18.56], [3.51, 0.0, 18.66], [0.0, 0.0, 19.53], [1.25, 5.01, 19.63], [3.26, 1.95, 19.64], [6.41, 8.21, 19.69], [3.19, 6.26, 19.72], [2.51, 1.51, 21.65], [5.72, 3.5, 21.64], [3.9, 6.69, 21.77], [0.57, 0.24, 21.76], [7.64, 4.76, 21.85], [4.12, 4.73, 22.8], [4.07, 0.26, 22.85], [7.71, 6.69, 22.96], [2.2, 3.44, 22.88], [6.0, 1.54, 22.83], [6.22, 6.59, 24.51], [2.94, 8.19, 25.37], [6.77, 1.98, 24.83], [4.68, 5.14, 24.97], [3.34, 0.11, 25.07], [6.98, 0.02, 25.87], [3.3, 2.13, 25.97], [6.32, 8.24, 26.08], [2.13, 1.74, 27.78], [6.99, 1.04, 27.93], [3.75, 3.6, 46.81], [5.91, 3.78, 46.17], [1.03, 6.18, 46.22], [0.73, 4.29, 45.55], [5.73, 1.89, 45.53], [2.74, 4.61, 44.93], [4.79, 7.07, 44.87], [5.01, 4.78, 44.33], [7.03, 7.05, 44.34], [7.33, 4.7, 43.63], [5.24, 2.29, 43.63], [2.21, 5.1, 42.95], [7.15, 2.74, 42.94], [4.13, 5.52, 42.28], [6.21, 7.9, 42.28], [6.41, 5.56, 41.63], [4.33, 3.19, 41.64], [1.66, 5.6, 41.01], [6.61, 3.22, 41.01], [3.59, 6.0, 40.33], [5.67, 8.38, 40.33], [5.52, 6.41, 39.65], [3.44, 4.03, 39.65], [7.8, 6.43, 39.02], [5.72, 4.06, 39.02], [5.93, 1.7, 38.38], [0.98, 4.08, 38.38], [4.99, 6.87, 37.71], [2.91, 4.49, 37.71], [6.92, 7.27, 37.03], [4.84, 4.89, 37.03], [5.04, 2.54, 36.4], [7.12, 4.92, 36.4], [4.46, 7.32, 35.76], [2.38, 4.94, 35.76], [6.39, 7.73, 35.08], [4.31, 5.35, 35.08], [4.16, 3.37, 34.41], [6.24, 5.75, 34.41], [6.43, 3.41, 33.7], [1.46, 5.79, 33.73], [5.83, 8.23, 33.16], [3.73, 5.88, 33.16], [3.58, 3.88, 32.49], [5.64, 6.29, 32.47], [5.46, 4.37, 31.73], [7.52, 6.7, 31.71], [0.7, 4.33, 30.72], [5.67, 1.94, 30.87], [2.97, 4.38, 30.63], [5.06, 6.87, 30.56], [4.87, 4.88, 29.89], [7.01, 7.19, 29.85], [6.55, 5.42, 29.05], [4.6, 3.11, 29.14], [5.6, 3.35, 27.1], [7.91, 8.35, 46.81], [3.04, 8.54, 46.17], [3.9, 1.42, 46.22], [4.88, 9.05, 45.55], [2.86, 6.64, 45.53], [6.89, 9.37, 44.93], [0.64, 2.31, 44.87], [0.85, 0.03, 44.33], [2.87, 2.29, 44.34], [4.46, 9.45, 43.63], [2.37, 7.05, 43.63], [5.08, 0.34, 42.95], [4.28, 7.5, 42.94], [7.0, 0.77, 42.28], [2.05, 3.14, 42.28], [2.25, 0.8, 41.63], [1.46, 7.94, 41.64], [4.53, 0.84, 41.01], [3.74, 7.98, 41.01], [6.46, 1.25, 40.33], [1.51, 3.63, 40.33], [1.36, 1.65, 39.65], [7.6, 8.79, 39.65], [3.64, 1.68, 39.02], [2.86, 8.81, 39.02], [3.06, 6.46, 38.38], [5.14, 8.84, 38.38], [0.83, 2.11, 37.71], [7.07, 9.24, 37.71], [2.76, 2.51, 37.03], [0.68, 0.13, 37.03], [2.18, 7.3, 36.4], [2.96, 0.16, 36.4], [7.33, 2.56, 35.76], [5.25, 0.19, 35.76], [2.23, 2.97, 35.08], [0.15, 0.59, 35.08], [1.29, 8.13, 34.41], [2.08, 1.0, 34.41], [3.56, 8.19, 33.75], [4.38, 1.02, 33.8], [1.68, 3.46, 33.16], [6.63, 1.07, 33.15], [7.75, 8.64, 32.48], [1.54, 1.49, 32.49], [2.65, 9.03, 31.79], [3.49, 1.9, 31.96], [4.93, 9.17, 31.03], [2.8, 6.71, 31.07], [7.2, 9.13, 30.6], [1.0, 1.99, 30.62], [0.73, 0.06, 29.86], [2.85, 2.5, 29.87], [2.66, 0.48, 29.11], [1.82, 7.65, 29.24], [3.79, 7.84, 28.12]], "relaxed_positions_A": [[0.89, 5.44, 6.95], [1.94, 6.64, 8.41], [5.5, 3.37, 8.9], [4.03, 6.88, 8.88], [7.47, 4.49, 8.98], [3.94, 4.86, 9.89], [3.99, 0.27, 10.04], [7.16, 6.65, 9.92], [2.15, 3.52, 10.04], [5.48, 1.75, 10.51], [6.75, 6.31, 12.13], [2.8, 8.15, 12.11], [7.0, 1.92, 12.03], [4.79, 5.05, 12.09], [4.73, 9.46, 12.18], [8.27, 9.51, 13.15], [1.26, 4.98, 13.22], [3.24, 1.9, 13.23], [6.37, 8.22, 13.33], [3.21, 6.23, 13.32], [2.54, 1.51, 15.27], [5.76, 3.45, 15.3], [3.91, 6.71, 15.34], [0.6, 0.25, 15.36], [0.65, 4.76, 15.46], [4.16, 4.76, 16.33], [4.12, 0.25, 16.43], [7.42, 6.71, 16.44], [2.25, 3.45, 16.49], [6.05, 1.51, 16.52], [6.7, 6.26, 18.47], [2.89, 8.21, 18.5], [6.78, 1.95, 18.55], [4.76, 5.01, 18.56], [3.51, 0.0, 18.66], [0.0, 0.0, 19.53], [1.25, 5.01, 19.63], [3.26, 1.95, 19.64], [6.41, 8.21, 19.69], [3.19, 6.26, 19.72], [2.5, 1.5, 21.66], [5.71, 3.48, 21.63], [3.92, 6.68, 21.76], [0.56, 0.24, 21.76], [7.64, 4.74, 21.85], [4.12, 4.72, 22.78], [4.06, 0.25, 22.83], [7.72, 6.69, 22.94], [2.2, 3.43, 22.87], [5.98, 1.54, 22.83], [6.23, 6.58, 24.49], [2.94, 8.18, 25.42], [6.79, 1.97, 24.82], [4.69, 5.13, 24.94], [3.33, 0.09, 25.07], [6.98, 0.02, 25.89], [3.31, 2.11, 25.95], [6.32, 8.24, 26.04], [2.13, 1.77, 27.78], [6.98, 1.06, 27.94], [3.72, 3.61, 46.85], [5.89, 3.79, 46.21], [1.01, 6.19, 46.26], [0.7, 4.3, 45.59], [5.7, 1.9, 45.57], [2.71, 4.62, 44.97], [4.77, 7.08, 44.92], [4.98, 4.8, 44.38], [7.0, 7.06, 44.38], [7.31, 4.71, 43.68], [5.21, 2.31, 43.68], [2.18, 5.11, 42.99], [7.12, 2.75, 42.98], [4.11, 5.54, 42.32], [6.18, 7.91, 42.32], [6.38, 5.57, 41.67], [4.3, 3.2, 41.69], [1.63, 5.61, 41.05], [6.58, 3.23, 41.05], [3.56, 6.02, 40.37], [5.64, 8.4, 40.37], [5.49, 6.42, 39.7], [3.42, 4.04, 39.7], [7.78, 6.45, 39.06], [5.7, 4.07, 39.06], [5.9, 1.72, 38.43], [0.95, 4.09, 38.43], [4.96, 6.88, 37.75], [2.88, 4.5, 37.75], [6.89, 7.28, 37.07], [4.81, 4.9, 37.07], [5.02, 2.55, 36.44], [7.1, 4.93, 36.44], [4.43, 7.33, 35.8], [2.35, 4.96, 35.8], [6.36, 7.74, 35.13], [4.28, 5.36, 35.13], [4.13, 3.39, 34.45], [6.21, 5.77, 34.45], [6.42, 3.41, 33.74], [1.45, 5.79, 33.76], [5.83, 8.22, 33.19], [3.74, 5.84, 33.19], [3.57, 3.87, 32.52], [5.64, 6.29, 32.5], [5.44, 4.35, 31.77], [7.51, 6.71, 31.74], [0.73, 4.34, 30.74], [5.7, 1.95, 30.88], [2.99, 4.43, 30.64], [5.08, 6.88, 30.6], [4.92, 4.91, 29.92], [7.03, 7.23, 29.87], [6.58, 5.46, 29.09], [4.61, 3.15, 29.16], [5.59, 3.36, 27.11], [7.88, 8.37, 46.85], [3.02, 8.55, 46.21], [3.87, 1.43, 46.26], [4.86, 9.06, 45.59], [2.84, 6.66, 45.57], [6.87, 9.38, 44.97], [0.61, 2.32, 44.92], [0.82, 0.04, 44.38], [2.84, 2.31, 44.38], [4.44, 9.47, 43.68], [2.35, 7.06, 43.68], [5.05, 0.36, 42.99], [4.25, 7.51, 42.98], [6.97, 0.78, 42.32], [2.02, 3.15, 42.32], [2.22, 0.82, 41.67], [1.43, 7.96, 41.69], [4.5, 0.85, 41.05], [3.71, 7.99, 41.05], [6.43, 1.26, 40.37], [1.48, 3.64, 40.37], [1.34, 1.66, 39.7], [7.57, 8.8, 39.7], [3.62, 1.69, 39.06], [2.83, 8.83, 39.06], [3.03, 6.47, 38.43], [5.11, 8.85, 38.43], [0.8, 2.12, 37.75], [7.04, 9.26, 37.75], [2.73, 2.53, 37.07], [0.65, 0.15, 37.07], [2.15, 7.31, 36.44], [2.94, 0.17, 36.44], [7.3, 2.58, 35.8], [5.22, 0.2, 35.8], [2.2, 2.98, 35.13], [0.12, 0.6, 35.13], [1.27, 8.14, 34.45], [2.05, 1.01, 34.45], [3.54, 8.19, 33.78], [4.36, 1.03, 33.81], [1.68, 3.45, 33.2], [6.63, 1.07, 33.18], [7.75, 8.64, 32.5], [1.52, 1.49, 32.52], [2.65, 9.05, 31.81], [3.43, 1.91, 31.92], [4.92, 9.17, 31.03], [2.81, 6.73, 31.08], [7.22, 9.16, 30.63], [1.04, 2.0, 30.64], [0.74, 0.09, 29.87], [2.89, 2.56, 29.87], [2.67, 0.52, 29.12], [1.81, 7.69, 29.25], [3.8, 7.84, 28.16]], "largest_force_eV_per_A": 0.064}, "notes_on_the_results": {"warnings": ["Ga₂S₃'s bare levels, and so the dipole, are those of its partly filled plane, and may be far from a real surface's. So may the line-up, where the crystals hardly bond.", "The slab of NaRhO₂ carries a field, by which its levels are put 0.24 eV higher at the interface than in its middle. The values are less sure for that.", "Alone, the slab of NaRhO₂ has states deep in its gap, as a face that isn't fully reconstructed does. Its bare levels, the dipole and the work may therefore be far from a real surface's, and so may the line-up where the crystals hardly bond.", "The joined cell has next to no gap in r²SCAN, so the offsets depend on how the states there are filled.", "The joined cell has rearranged, moving an atom of Na in NaRhO₂ by 2.2 Å, and another search could end elsewhere.", "The crystals have begun to react or mix, and the values include that. These atoms have lost at least half of their shortest bonds to their own crystal, and are bonded to the other: 1 Na of NaRhO₂ (from O to S).", "Alone, the slab of Ga₂S₃ has rearranged, moving an atom of S by 3.7 Å. Its bare levels are that slab's, and the work is measured against it.", "The method joins the film to the table's slab again only where under 0.5 J/m² of work is left, so this joined cell is the search's own, and may not be the lowest. A lower one would have a higher work, and could have another line-up and dipole.", "The comparison with measurements had each search's own bare slabs and joined cell, so it doesn't test a work that is found this way."]}, "run_times": ["structure search with the learned potential PET-MAD and D3 (172 atoms): 330 s on 16 vCPUs (AMD EPYC).", "r²SCAN+rVV10 potentials and edges of a bulk crystal in our DFT code, 2 runs (4 to 10 atoms): 4 to 16 s each on 16 vCPUs (AMD EPYC, Intel Xeon).", "HSE06 band edges of a bulk crystal in our DFT code, 2 runs (4 to 10 atoms): 7 to 13 s each on 16 vCPUs (AMD EPYC).", "r²SCAN+rVV10 relaxation of a slab in our DFT code, 3 runs (60 to 172 atoms): 48 to 477 s each on 16 vCPUs (Intel Xeon).", "r²SCAN+rVV10 single point of a slab in our DFT code, 3 runs (60 to 172 atoms): 55 to 249 s each on 16 vCPUs (Intel Xeon).", "r²SCAN+rVV10 single point of the table's slab in our DFT code (60 atoms): 85 s on 16 vCPUs (Intel Xeon).", "HSE06 band edges of Ga₂S₃, at listed points and over the zone, in our DFT code (10 atoms): 22 s on 16 vCPUs (AMD EPYC).", "HSE06 band edges of NaRhO₂, at listed points and over the zone, in our DFT code (4 atoms): 18 s on 16 vCPUs (Intel Xeon)."]}